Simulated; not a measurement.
{"property": "cleavage", "host": "BaZrO3", "host_structure": "cubic perovskite", "plane": "(1 1 1)", "series": ["The cleavage of cubic perovskite BaZrO3", "The cleavage of cubic perovskite crystals on (1 1 1)"], "definition": "The work of separation is the energy to part the crystal at a cut, per unit area, and so is the sum of the two new faces' energies. The rigid one moves the two sides apart with no atom relaxed, and the traction is its slope with the opening. The cut is the one with the lowest relaxed work that was found in the plane's own cell, and the lowest work also counts any wider cell that was searched. Griffith's toughness is the stress intensity at which a sharp mode-I crack on this plane releases the lowest work, by anisotropic elasticity in plane strain. It is given as a range over the directions of the crack's front. It leaves out lattice trapping and plastic flow, so a ductile metal's real toughness is far higher. The z axis is the plane's normal, so a slab's upper face is (1 1 1).", "method": "r²SCAN in VASP 6.6.1 (a patched build), on 35 atoms that are 17.0 Å thick, in a cell of 5.95 × 5.95 Å at 60°, with about 12.5 Å of vacuum once they're apart. The learned potential PET-MAD ranked 5 cuts of the plane's own cell, and searched the lowest for other forms, in 66 relaxations from shakes and bursts of heat. It searched 2 doubled cells likewise, for reconstructions and stepped cuts, in 2216 more. r²SCAN then relaxed the starts that are listed, and every value and structure here is DFT's. No atom was added or removed, and a reconstruction of a longer period would be missed. Forms in which N or O pairs as in a molecule were left out, where there was any other. Proposed forms in which a layer peels off were left out, since in a metastable crystal they begin another phase. So were clean faces on which the search's heat or hard shakes had put an atom on another element's site, or sunk one metal below another, which takes diffusion. The slab's middle, with 9 of its atoms, was held as in the crystal. The rest was relaxed on 9 k-points, and the energy is on 16 k-points, with Gaussian smearing of 0.07 eV and, where its faces differ, a dipole correction. A relaxation had that only if the slab has a gap and its two vacuum levels differ by over 1 eV. The closed cell has the same points in the plane, and its cut was opened by lengthening its third vector. All values are from plane waves to 600 eV and the PAW datasets Ba_sv_GW, Zr_sv_GW and O_GW_new. Stresses were corrected for the basis's Pulay stress. Moments, parallel on each face, were tried on the atoms that lose bonds, in the rigid cut and in any low slab with a gap under 0.6 eV. A magnetic state is given if it's over 4 meV lower, so where moments are just setting in, a traction can be too high by a few per cent of the peak. PBEsol and r²SCAN+rVV10 repeated the key energies, and the traction at r²SCAN's peak, as single points on its structures, strained to their own lattices, but for r²SCAN+rVV10, which is on r²SCAN's. HSE06 repeated the relaxed work on the unstrained structures and 9 k-points, with r²SCAN's change to the finer mesh added. The other functionals had the starting moments of r²SCAN's magnetic states, and tried no others. Bader's charges are from critic2. Neighbours are listed out to 2.57 Å, or to 1.22 times the nearest one's distance if that is more, and gaps are those on the k-mesh. There is no spin–orbit coupling, zero-point motion or temperature.", "known_errors": "On the cases calculated so far, the main method missed its check against published measurements, most of them taken from abstracts or at second hand: Griffith's toughness was off by 31% (0.18 MPa√m) at the median of 37 measured planes of brittle crystals, and too low in 25, and the order was right in 92% of the pairs whose measurements differ by over 30%. The plane of lowest toughness was one that is seen to cleave most readily in 36 of 47 crystals. In a sample of planes, a finer k-mesh or a thicker slab moved the work by under 1%, but by 3% where a face reconstructs deeply. Single points in a second code, our DFT code, on the same structures gave most works within 2%, and all within about 4%. With dispersion a slab still attracts its images: twice the vacuum raised such functionals' works by up to 0.013 J/m², which is 3% of a layered crystal's. A harder search of the wider cells was then added wherever a wider form competes, except in metallic elements, but such a plane may have a still lower one. The traction is that of the cut of the lowest rigid work, and on the learned potential another cut's peak is over 10% lower in 4% of planes.", "doubts": ["The cut's two faces differ, and charge or a field can pass between them through so thin a slab. The work may then depend on its thickness.", "Some of these results are doubtful; see the notes after them."], "rigid_work_of_separation_J_per_m2": {"r2SCAN": 5.24, "PBEsol": 4.98, "r2SCAN+rVV10": 5.65}, "relaxed_work_of_separation_J_per_m2": {"r2SCAN": 3.59, "PBEsol": 3.37, "r2SCAN+rVV10": 4.01, "HSE06": 3.32}, "relaxed_work_of_separation_in_a_wider_cell_J_per_m2": {"r2SCAN": 3.15, "PBEsol": 2.95, "r2SCAN+rVV10": 3.58, "HSE06": 2.86}, "agreement_on_the_lowest_work": "The methods span 0.72 J/m², or 23% of their mean size.", "peak_traction_GPa": {"r2SCAN": 31.5, "PBEsol": 30.5, "r2SCAN+rVV10": 32.8}, "agreement_on_the_traction": "The methods span 2.3 GPa, or 7% of their mean size.", "opening_at_the_peak_r2SCAN_ang": 0.65, "Griffith_toughness_r2SCAN_MPa_sqrt_m": [0.91, 0.91], "stiffness_along_the_normal_r2SCAN_GPa": 285, "cut": {"bonds_broken_in_the_cell": "3 Zr–O of 2.10 Å, 8 Ba–O of 2.97 Å", "outermost_atoms": "1 O on the upper face and 1 Ba + 2 O on the lower", "shape": "it shares one atomic plane's atoms between the sides", "bonds_broken_per_nm2": 35.9, "rigid_work_per_broken_bond_r2SCAN_eV": 0.91}, "perfect_crystal_r2SCAN": {"space_group": "Pm-3m (221)", "conventional_cell_to_which_the_indices_refer": {"a_ang": 4.205}, "gap_eV": 3.72, "atoms": [{"element": "Zr", "neighbours_ang": "6 O at 2.103", "bader_charge_e": 2.63}, {"element": "Ba", "neighbours_ang": "12 O at 2.974", "bader_charge_e": 1.57}, {"element": "O", "neighbours_ang": "2 Zr at 2.103", "bader_charge_e": -1.4}]}, "rigid_opening_r2SCAN": {"columns": ["opening_ang", "energy_J_per_m2", "traction_GPa", "gap_eV"], "rows": ["0 | 0.0 | 0.01 | 3.76", "0.15 | 0.117 | 14.7 | 3.63", "0.3 | 0.415 | 24.3 | 3.3", "0.45 | 0.822 | 29.5 | 2.97", "0.6 | 1.282 | 31.4 | 2.68", "0.65 | 1.439 | 31.5 | 2.59", "0.8 | 1.907 | 30.7 | 2.35", "1.05 | 2.63 | 26.9 | 2.0", "1.4 | 3.455 | 20.2 | 1.62", "1.9 | 4.246 | 11.9 | 1.25", "2.6 | 4.813 | 5.12 | 0.97", "3.6 | 5.104 | 1.46 | 0.87", "apart | 5.235 | – | 1.32"]}, "starts_on_the_coarser_mesh_r2SCAN": [{"start": "the rigid cut", "work_J_per_m2": 3.61}, {"start": "the potential's lowest", "work_J_per_m2": 3.59, "ended": "as the one given"}, {"start": "a shake of the best", "work_J_per_m2": 3.59}, {"start": "the potential's lowest", "cells": 2, "cut": "another, which is stepped", "work_J_per_m2": 3.15, "ended": "as the one given"}, {"start": "the potential's lowest", "cells": 2, "work_J_per_m2": 3.4}, {"start": "a shake of the best", "cells": 2, "cut": "another, which is stepped", "work_J_per_m2": 3.15}], "relaxed_slab_r2SCAN": {"slab_gap_eV": 3.38, "ionisation_energy_of_the_highest_filled_level_which_may_be_a_surface_state_eV": {"upper_face": 6.42, "lower_face": 5.03}, "outermost_atoms_of_the_upper_face": [{"element": "O", "depth_ang": 0.0, "moved_outwards_ang": -0.39, "moved_sideways_ang": 0.05, "neighbours_ang": "1 Zr at 1.858", "bader_charge_e": -1.25}, {"element": "Zr", "depth_ang": 1.03, "moved_outwards_ang": -0.21, "moved_sideways_ang": 0.12, "neighbours_ang": "1 O at 1.858, 2 O at 1.967, 1 O at 2.184", "bader_charge_e": 2.43}, {"element": "O", "depth_ang": 1.78, "moved_outwards_ang": 0.26, "moved_sideways_ang": 0.21, "neighbours_ang": "1 Zr at 2.050, 1 Zr at 2.184", "bader_charge_e": -1.39}, {"element": "Ba", "depth_ang": 2.02, "moved_outwards_ang": 0.02, "moved_sideways_ang": 0.07, "neighbours_ang": "1 O at 2.633, 2 O at 2.814, 2 O at 2.868, 2 O at 2.986, 2 O at 3.156", "bader_charge_e": 1.57}, {"element": "O", "depth_ang": 2.25, "moved_outwards_ang": -0.21, "moved_sideways_ang": 0.28, "neighbours_ang": "1 Zr at 1.967, 1 Zr at 2.120", "bader_charge_e": -1.34}], "outermost_atoms_of_the_lower_face": [{"element": "O", "depth_ang": 0.0, "moved_outwards_ang": 0.27, "moved_sideways_ang": 1.07, "neighbours_ang": "1 Zr at 1.924, 1 Ba at 2.370", "bader_charge_e": -1.33}, {"element": "Ba", "depth_ang": 0.22, "moved_outwards_ang": 0.05, "moved_sideways_ang": 0.36, "neighbours_ang": "1 O at 2.370, 1 O at 2.619, 2 O at 2.818", "bader_charge_e": 1.57}, {"element": "O", "depth_ang": 0.69, "moved_outwards_ang": -0.42, "moved_sideways_ang": 0.45, "neighbours_ang": "1 Zr at 1.972, 1 Ba at 2.562", "bader_charge_e": -1.36}, {"element": "Zr", "depth_ang": 1.52, "moved_outwards_ang": -0.04, "moved_sideways_ang": 0.3, "neighbours_ang": "1 O at 1.924, 1 O at 1.972, 1 O at 2.025, 1 O at 2.068, 1 O at 2.331", "bader_charge_e": 2.47}, {"element": "O", "depth_ang": 2.4, "moved_outwards_ang": 0.3, "moved_sideways_ang": 0.32, "neighbours_ang": "1 Zr at 2.068, 1 Zr at 2.138", "bader_charge_e": -1.41}], "structure": {"cell_ang": [[5.947, 0.0, 0.0], [2.974, 5.151, 0.0], [0.0, 0.0, 29.5]], "atoms_ang": ["Zr 0.260 -0.157 7.501", "Ba 3.324 1.643 6.200", "O -0.900 0.031 5.978", "O 1.650 -1.283 6.671", "O 2.875 3.572 8.899", "Zr 3.046 1.711 9.857", "Ba 6.066 3.403 8.736", "O 1.608 1.140 8.381", "O 4.565 1.029 8.652", "O 5.942 5.088 10.997", "Zr 5.962 3.408 12.311", "Ba 8.933 5.148 11.158", "O 4.435 2.553 11.158", "O 7.416 2.457 11.152", "O 8.921 6.867 13.534", "Zr 8.921 5.151 14.748", "Ba 11.895 6.867 13.534", "O 7.434 4.292 13.534", "O 10.408 4.292 13.534", "O 11.895 8.584 15.962", "Zr 11.894 6.814 17.200", "Ba 14.869 8.584 15.962", "O 10.408 6.009 15.962", "O 13.382 6.009 15.962", "O 14.868 10.184 18.234", "Zr 14.867 8.547 19.657", "Ba 17.841 10.278 18.288", "O 13.371 7.643 18.489", "O 16.365 7.643 18.489", "O 17.841 12.220 21.077", "Zr 17.841 10.167 21.825", "Ba 20.815 12.081 20.842", "O 16.363 9.709 20.610", "O 19.318 9.709 20.609", "O 20.816 13.774 22.859"]}}, "slab_in_the_wider_cell_r2SCAN": {"cell": "5.95 × 10.30 Å", "sort": "a stepped cut, which shares the atoms otherwise between the sides", "slab_gap_eV": 3.49, "ionisation_energy_of_the_highest_filled_level_which_may_be_a_surface_state_eV": 5.71, "outermost_atoms_of_either_face": [{"element": "O", "depth_ang": 0.0, "neighbours_ang": "1 Zr at 1.872, 1 Ba at 2.553", "bader_charge_e": -1.28}, {"element": "Ba", "depth_ang": 0.18, "neighbours_ang": "1 O at 2.553, 1 O at 2.599, 1 O at 2.676, 1 O at 2.967, 1 O at 2.978", "bader_charge_e": 1.61}, {"element": "O", "depth_ang": 0.6, "neighbours_ang": "1 Zr at 1.964", "bader_charge_e": -1.36}, {"element": "O", "depth_ang": 0.74, "neighbours_ang": "1 Zr at 1.938", "bader_charge_e": -1.35}, {"element": "Zr", "depth_ang": 1.6, "neighbours_ang": "1 O at 1.938, 1 O at 1.964, 1 O at 1.987, 1 O at 2.153, 1 O at 2.361", "bader_charge_e": 2.48}], "structure": {"cell_ang": [[5.947, 0.0, 0.0], [0.0, 10.301, 0.0], [0.0, 0.0, 29.5]], "atoms_ang": ["Zr 0.294 0.105 7.521", "Zr 2.939 5.103 7.635", "Ba -2.763 1.821 6.096", "O -0.200 1.719 6.517", "O -1.700 0.706 8.632", "O 1.931 -0.474 6.661", "Ba -2.907 8.643 8.686", "O 2.981 4.360 5.917", "O 1.344 5.887 8.550", "O -0.059 8.650 8.715", "Zr -2.924 1.672 9.918", "Zr -0.003 6.907 9.795", "Ba -5.957 3.372 8.701", "O -4.686 1.029 8.990", "O -4.336 2.697 11.181", "O -2.928 3.388 8.623", "Ba -5.950 10.266 11.143", "O -1.547 6.075 8.608", "O -1.452 7.726 11.124", "O -2.990 10.311 11.153", "Zr -5.912 3.446 12.299", "Zr -2.965 8.571 12.315", "Ba -8.904 5.163 11.182", "O -7.334 2.538 11.030", "O -7.434 4.292 13.534", "O -5.990 5.164 11.077", "Ba -8.921 12.018 13.534", "O -4.405 7.688 11.027", "O -4.461 9.443 13.534", "O -5.947 12.018 13.534", "Zr -8.921 5.151 14.748", "Zr -5.947 10.301 14.748", "Ba -11.895 6.867 13.534", "O -10.408 4.292 13.534", "O -10.408 6.009 15.962", "O -8.921 6.867 13.534", "Ba -11.895 13.735 15.962", "O -7.434 9.443 13.534", "O -7.434 11.160 15.962", "O -8.921 13.735 15.962", "Zr -11.860 6.855 17.198", "Zr -8.912 12.031 17.181", "Ba -14.869 8.584 15.962", "O -13.382 6.009 15.962", "O -13.282 7.764 18.467", "O -11.895 8.584 15.962", "Ba -14.852 15.439 18.315", "O -10.408 11.160 15.962", "O -10.353 12.914 18.469", "O -11.937 15.439 18.420", "Zr -14.818 8.629 19.579", "Zr -11.898 13.695 19.701", "Ba -17.845 10.337 18.354", "O -16.231 7.604 18.315", "O -16.581 9.272 20.507", "O -14.885 10.292 18.343", "Ba -17.852 17.231 20.795", "O -13.347 12.877 18.372", "O -13.442 14.527 20.888", "O -14.823 17.214 20.874", "Zr -17.548 10.196 21.976", "Zr -14.903 15.499 21.862", "Ba -20.750 11.960 20.810", "O -19.542 9.595 20.865", "O -18.043 8.582 22.979", "O -17.901 11.952 20.782", "Ba -20.605 18.781 23.401", "O -16.498 14.716 20.946", "O -14.861 16.243 23.579", "O -15.911 21.077 22.836"]}}, "notes_on_the_results": {"doubts": ["The narrow slab's relaxation reaches its held middle, whose bonds changed by up to 6.6% and whose forces reach 0.4 eV/Å. So a thicker slab may give a lower work."]}, "run_times": ["r²SCAN relaxation of the crystal, in VASP (5 atoms): 113 s on 16 vCPUs (AMD EPYC).", "a search of cuts and their faces on the learned potential PET-MAD (35 atoms): 345 s on 16 vCPUs (AMD EPYC).", "r²SCAN relaxation of a slab, in VASP, 9 runs (35 to 70 atoms): 1,239 to 6,660 s each on 32 vCPUs (AMD EPYC, Intel Xeon).", "r²SCAN relaxation of a slab, from a shake, in VASP, 2 runs (35 to 70 atoms): 3,527 to 6,097 s each on 32 vCPUs (AMD EPYC).", "r²SCAN single point of the closed cell, in VASP, 2 runs (35 atoms): 130 to 165 s each on 32 vCPUs (AMD EPYC).", "r²SCAN single point of a slab, in VASP, 8 runs (35 to 70 atoms): 595 to 2,277 s each on 32 vCPUs (AMD EPYC, Intel Xeon).", "r²SCAN single point of a partly opened cut, in VASP, 11 runs (35 atoms): 186 to 460 s each on 32 vCPUs (AMD EPYC, Intel Xeon).", "PBEsol relaxation of the crystal, in VASP (5 atoms): 33 s on 16 vCPUs (AMD EPYC).", "PBEsol single point of the closed cell, in VASP (35 atoms): 86 s on 32 vCPUs (AMD EPYC).", "PBEsol single point of a slab, in VASP, 4 runs (35 to 70 atoms): 345 to 2,824 s each on 32 vCPUs (AMD EPYC, Intel Xeon).", "PBEsol single point of a partly opened cut, in VASP (35 atoms): 129 s on 32 vCPUs (AMD EPYC).", "r²SCAN+rVV10 single point of the closed cell, in VASP (35 atoms): 127 s on 32 vCPUs (AMD EPYC).", "r²SCAN+rVV10 single point of a slab, in VASP, 4 runs (35 to 70 atoms): 698 to 2,406 s each on 32 vCPUs (AMD EPYC).", "r²SCAN+rVV10 single point of a partly opened cut, in VASP (35 atoms): 229 s on 32 vCPUs (AMD EPYC).", "HSE06 single point of the closed cell, in VASP (35 atoms): 4,173 s on 32 vCPUs (Intel Xeon).", "HSE06 single point of a slab, in VASP, 3 runs (35 to 70 atoms): 4,591 to 22,295 s each on 32 vCPUs (AMD EPYC).", "a search of faces in a wider cell on the learned potential PET-MAD, 4 runs (70 atoms): 2,093 to 9,351 s each on 16 vCPUs (AMD EPYC, Intel Xeon).", "r²SCAN phonons and stiffness of the unstrained crystal, in VASP (20 atoms): 229 s on 32 vCPUs (AMD EPYC)."]}